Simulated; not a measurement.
{"formula": "UO(P2O7)", "space_group": "C2/m", "property": "orbital make-up of the electronic states", "method": {"name": "r²SCAN+rVV10, with Löwdin's projections of the states", "program": "our DFT code", "known_error": "In our tests on 61 crystals, our DFT code and VASP agreed within 0.05 eV on a centre and 1 point on a share nine times in ten, but another choice of orbitals often changes a share by 10 to 60% of itself, and typically moves a centre by 0.1 eV, or by 0.3 for an early metal's d and 0.7 for a metal's p."}, "notes": ["Our DFT code projects the states on free atoms' orbitals, made orthogonal by Löwdin's method, and our own script averages over energy, so counts and shares are approximate.", "A shell's centre is the mean energy of the middle 80% of its filled states, over all its element's atoms, and its marks are the means around their 10% and 90% points. Its count includes its share of the bonds, so a formally empty shell has one too.", "What a shell has below the lowest energy that is counted, as in the 2s bands of N, O and F, is left out, so its count can be short.", "Energies are from the valence-band top, and states are counted down to −12 eV. A shell may have gaps between its marks, so its centre is a mean and needn't be a level. Weight in a distant band can pull a mark far out, and the centre too.", "In reality the 5f states of U are much changed by spin–orbit coupling and by correlation, which are left out, so their figures are only a rough guide.", "The shares of the highest filled and the lowest empty state are means over any states that are degenerate with them. Those within 0.3 eV can differ, since a flatter band nearby can outweigh that state.", "The rest of the states lies in shells that aren't named, such as most elements' outer s, or in no orbital, as between the atoms. Most metals' empty p shells aren't projected on, so their neighbours' counts and shares take in part of that weight.", "The d shell of U is wide enough to take in part of the neighbours' states, so its weight in the filled states can be too high.", "The remaining notes are on the crystal's structure and ground state.", "Where empty 5f levels set the gap, that in r²SCAN+rVV10 can be far narrower than a hybrid functional's, and we haven't tested it against measurement.", "With spin–orbit coupling a gap in r²SCAN+rVV10 is usually too narrow, so it needn't be nearer the real one than the gap without."], "values": {"filled_shells": {"U 6d": {"electrons_per_atom": 1.6, "centre_eV": -4.29, "lower_mark_eV": -7.2, "upper_mark_eV": -2.3}, "U 5f": {"electrons_per_atom": 2.4, "centre_eV": -2.66, "lower_mark_eV": -5.2, "upper_mark_eV": -1.2}, "P 3p": {"electrons_per_atom": 1.1, "centre_eV": -5.61, "lower_mark_eV": -9.5, "upper_mark_eV": -2.1}, "O 2p": {"electrons_per_atom": 4.7, "centre_eV": -3.16, "lower_mark_eV": -6.8, "upper_mark_eV": -0.8}}, "shares_within_0.3_eV_of_the_valence_band_top_percent": {"O 2p": 93, "U 5f": 3, "P 3p": 2, "U 6d": 1, "the rest": 2}, "shares_within_0.3_eV_of_the_conduction_band_bottom_percent": {"U 5f": 96, "O 2p": 3, "the rest": 1}, "shares_of_the_highest_filled_state_percent": {"O 2p": 92, "U 5f": 4, "P 3p": 2, "the rest": 2}, "shares_of_the_lowest_empty_state_percent": {"U 5f": 99, "O 2p": 1, "the rest": 1}}, "structure": {"cell": {"a": 15.007, "b": 5.751, "c": 7.148, "beta": 102.56}, "sites": [["U", "4i", 0.1059, 0, 0.2846], ["P", "4i", 0.3386, 0, 0.9662], ["P", "4i", 0.3533, 0, 0.3912], ["O", "4i", -0.0154, 0, 0.23], ["O", "4i", 0.247, 0, 0.3573], ["O", "4i", 0.2385, 0, 0.9147], ["O", "4i", 0.3811, 0, 0.1944], ["O", "8j", 0.1131, 0.2874, 0.0995], ["O", "8j", 0.1101, 0.2805, 0.504]], "relaxed_in": "r²SCAN+rVV10", "starting_structure": "a guess, made by putting other elements into another crystal's structure, and relaxing or resizing it with learned potentials"}, "ground_state": {"method": "r²SCAN+rVV10", "program": "our DFT code", "energy_above_hull_meV_per_atom": 9, "magnetic_order": "none"}, "run_times": {"this_property": ["Our DFT code, r²SCAN+rVV10 single point with density of states (22 atoms, 100 k-points, 968-point k-mesh for the density of states): 1.8 min on 16 vCPUs (Intel Xeon)."]}}